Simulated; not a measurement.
{"formula": "CaYCo4P4", "space_group": "P4/mmm", "property": "orbital make-up of the electronic states", "method": {"name": "r²SCAN, with Löwdin's projections of the states", "program": "our DFT code", "known_error": "In our tests on 61 crystals, our DFT code and VASP agreed within 0.05 eV on a centre and 1 point on a share nine times in ten, but another choice of orbitals often changes a share by 10 to 60% of itself, and typically moves a centre by 0.1 eV, or by 0.3 for an early metal's d and 0.7 for a metal's p."}, "notes": ["Our DFT code projects the states on free atoms' orbitals, made orthogonal by Löwdin's method, and our own script averages over energy, so counts and shares are approximate.", "A shell's centre is the mean energy of the middle 80% of its filled states, over all its element's atoms, and its marks are the means around their 10% and 90% points. Its count includes its share of the bonds, so a formally empty shell has one too.", "Energies are from the Fermi level, and states are counted down to −12 eV, or −17 for Y 4d and P 3p. A shell may have gaps between its marks, so its centre is a mean and needn't be a level. Weight in a distant band can pull a mark far out, and the centre too.", "Densities of states are of both spins, and are converged to about 5%, except beside narrow peaks and in dips. Those at the Fermi level are averaged over about 0.1 eV, so beside a steep edge they take in its tail.", "The rest of the states lies in shells that aren't named, such as most elements' outer s, or in no orbital, as between the atoms. Most metals' empty p shells aren't projected on, so their neighbours' counts and shares take in part of that weight.", "The empty d shell of Ca is projected on for the shares, and not for the counts.", "The d shells of Ca and Y are wide enough to take in part of the neighbours' states, so their weight in the filled states and at the Fermi level can be too high.", "The remaining notes are on the crystal's structure and ground state.", "r²SCAN can give a metal moments that are too large, or that the real one lacks, and can choose the wrong order."], "values": {"filled_shells": {"Y 4d": {"electrons_per_atom": 2.3, "centre_eV": null, "lower_mark_eV": null, "upper_mark_eV": -0.5}, "Co 3d": {"electrons_per_atom": 8.0, "centre_eV": -2.26, "lower_mark_eV": -4.7, "upper_mark_eV": -0.8}, "P 3p": {"electrons_per_atom": 3.8, "centre_eV": -5.02, "lower_mark_eV": -7.2, "upper_mark_eV": -2.2}}, "states_at_the_fermi_level_per_eV_per_atom": 0.37, "mean_states_per_eV_per_atom_in_ranges_from_the_fermi_level": {"−1.5 to 0 eV": 0.84, "−0.3 to 0 eV": 0.47, "0 to 0.3 eV": 0.33, "0 to 1.5 eV": 0.44}, "shares_at_the_fermi_level_percent": {"Co 3d": 55, "P 3p": 18, "Y 4d": 10, "Ca 3d": 5, "the rest": 12}, "states_at_the_fermi_level_per_eV_per_atom_of_its_element": {"Ca 3d": 0.19, "Y 4d": 0.38, "Co 3d": 0.51, "P 3p": 0.17}}, "structure": {"cell": {"a": 3.84, "c": 9.391}, "sites": [["Ca", "1a", 0, 0, 0], ["Y", "1d", 0.5, 0.5, 0.5], ["Co", "4i", 0, 0.5, 0.2524], ["P", "2g", 0, 0, 0.3698], ["P", "2h", 0.5, 0.5, 0.1315]], "relaxed_in": "r²SCAN", "starting_structure": "a guess, made by putting other elements into another crystal's structure, and relaxing or resizing it with learned potentials"}, "ground_state": {"method": "r²SCAN", "program": "our DFT code", "energy_above_hull_meV_per_atom": 0, "magnetic_order": "ferromagnetic"}, "notes_on_the_results": {"notes": ["Part of Y 4d lies far down, among the s bands, which pull its lower mark down to −10.5 eV, and can pull its centre too, which comes out at −3.57 eV, so neither is given as a value.", "Within 1.5 eV of the Fermi level the density of states, per eV and atom and averaged over about 0.1 eV, is highest (1.57) at the lower end of that range. Within 1.5 eV of the Fermi level it is lowest (0.26) at +0.55 eV."]}, "run_times": {"this_property": ["Our DFT code, r²SCAN single point with density of states, 2 runs (10 atoms, 324 k-points, 2,023-point k-mesh for the density of states, spin-polarised): 29 to 30 s each on 16 vCPUs (AMD EPYC).", "Of these, the runs added for the analysis of the shells (methods run: r²SCAN) used 7.7 vCPU-minutes.", "Of these, the runs added for the analysis of the Fermi level (methods run: r²SCAN) used 8.0 vCPU-minutes.", "A calculation may also rest on runs that weren't added for it."]}}